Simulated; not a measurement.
{"series": "Light impurities in Ta₂AlC, at C vacancies", "what_changes": "the guest", "about": "These values are gathered from the members' own records, and the series may have further members that aren't given here. A pair of members is compared in the methods that have both. The methods disagree on it if two put it in opposite orders, each by more than any stated margin, and it's otherwise too close to tell if one is within that margin. Signs are counted likewise. A percentage is null where the mean size is within the margin. Agreement between methods doesn't show that they're right.", "quantities": [{"quantity": "the static solution energy from the guest's element, with the removed atom going to its own pure element, in eV", "methods_and_checks": ["Calculated in VASP, in an ideal crystal, at r²SCAN's structures, which began from learned potentials' searches. The other methods are single points. We found no sound measurement for this sort of guest and host, so these values are unchecked."], "members": [{"member": "H", "note": "The guest's element is taken as H₂ gas.", "r²SCAN": 1.64, "r²SCAN+rVV10": 1.6, "PBEsol": 1.48, "RPBE": 1.7}, {"member": "B", "note": "The guest's element is taken as α-rhombohedral B. In the lowest interstitial at least one of the host's atoms has left its own site, which may take a high barrier. The values assume that such an atom stays near, though it may go off altogether and leave the guest with a vacancy. By the quicker settings, the guest in the undisturbed crystal lies about 0.5 eV higher, and would have a higher solution energy, a stronger binding to vacancies and perhaps a lower barrier, by up to that much. Its own record lists a doubt.", "r²SCAN": 0.12, "r²SCAN+rVV10": 0.12, "PBEsol": 0.22, "RPBE": 0.14}, {"member": "N", "note": "The guest's element is taken as N₂ gas.", "r²SCAN": -0.38, "r²SCAN+rVV10": -0.54, "PBEsol": -0.64, "RPBE": 0.11}, {"member": "F", "note": "The guest's element is taken as F₂ gas. The guest is hardly bound, or repelled, at the places tried near that vacancy, and one further off may bind it more.", "r²SCAN": 0.69, "r²SCAN+rVV10": 0.62, "PBEsol": 0.88, "RPBE": 1.16}, {"member": "Cl", "note": "The guest's element is taken as Cl₂ gas. The guest is hardly bound, or repelled, at the places tried near that vacancy, and one further off may bind it more.", "r²SCAN": 5.46, "r²SCAN+rVV10": 5.27, "PBEsol": 4.99, "RPBE": 5.75}], "agreement": {"margin": 0.03, "all methods": {"on_each_member's_sign": {"agree": 4, "disagree": 1}, "on_each_pair's_order": {"agree": 9, "disagree": 0, "too_close_to_tell": 1}}, "r²SCAN+rVV10 against r²SCAN": {"on_each_member's_sign": {"agree": 5, "disagree": 0}, "on_each_pair's_order": {"agree": 10, "disagree": 0}, "mean_difference": -0.092, "mean_absolute_difference_as_percent_of_the_mean_size": 5.5, "mean_absolute_difference_in_changes_between_members_as_percent_of_their_mean_size": 3.8}, "PBEsol against r²SCAN": {"on_each_member's_sign": {"agree": 5, "disagree": 0}, "on_each_pair's_order": {"agree": 10, "disagree": 0}, "mean_difference": -0.12, "mean_absolute_difference_as_percent_of_the_mean_size": 14.2, "mean_absolute_difference_in_changes_between_members_as_percent_of_their_mean_size": 12.7}, "RPBE against r²SCAN": {"on_each_member's_sign": {"agree": 4, "disagree": 1}, "on_each_pair's_order": {"agree": 9, "disagree": 0, "too_close_to_tell": 1}, "mean_difference": 0.266, "mean_absolute_difference_as_percent_of_the_mean_size": 16.0, "mean_absolute_difference_in_changes_between_members_as_percent_of_their_mean_size": 10.2}}}, {"quantity": "the static binding energy of an interstitial guest to the vacancy, positive where they attract, in eV", "methods_and_checks": ["Calculated in VASP, in an ideal crystal, at r²SCAN's structures, which began from learned potentials' searches. The other methods are single points. We found no sound measurement for this sort of guest and host, so these values are unchecked."], "members": [{"member": "H", "r²SCAN": 0.94, "r²SCAN+rVV10": 0.95, "PBEsol": 0.97, "RPBE": 0.9}, {"member": "B", "note": "In the lowest interstitial at least one of the host's atoms has left its own site, which may take a high barrier. The values assume that such an atom stays near, though it may go off altogether and leave the guest with a vacancy. By the quicker settings, the guest in the undisturbed crystal lies about 0.5 eV higher, and would have a higher solution energy, a stronger binding to vacancies and perhaps a lower barrier, by up to that much. Its own record lists a doubt.", "r²SCAN": 3.01, "r²SCAN+rVV10": 3.05, "PBEsol": 3.22, "RPBE": 2.88}, {"member": "N", "r²SCAN": 0.98, "r²SCAN+rVV10": 1.01, "PBEsol": 1.34, "RPBE": 1.0}, {"member": "F", "note": "The guest is hardly bound, or repelled, at the places tried near that vacancy, and one further off may bind it more.", "r²SCAN": -0.87, "r²SCAN+rVV10": -0.88, "PBEsol": -0.78, "RPBE": -0.85}, {"member": "Cl", "note": "The guest is hardly bound, or repelled, at the places tried near that vacancy, and one further off may bind it more.", "r²SCAN": -1.12, "r²SCAN+rVV10": -1.1, "PBEsol": -0.79, "RPBE": -1.16}], "agreement": {"margin": 0.03, "all methods": {"on_each_member's_sign": {"agree": 5, "disagree": 0}, "on_each_pair's_order": {"agree": 9, "disagree": 0, "too_close_to_tell": 1}}, "r²SCAN+rVV10 against r²SCAN": {"on_each_member's_sign": {"agree": 5, "disagree": 0}, "on_each_pair's_order": {"agree": 10, "disagree": 0}, "mean_difference": 0.018, "mean_absolute_difference_as_percent_of_the_mean_size": 1.6, "mean_absolute_difference_in_changes_between_members_as_percent_of_their_mean_size": 1.2}, "PBEsol against r²SCAN": {"on_each_member's_sign": {"agree": 5, "disagree": 0}, "on_each_pair's_order": {"agree": 9, "disagree": 0, "too_close_to_tell": 1}, "mean_difference": 0.204, "mean_absolute_difference_as_percent_of_the_mean_size": 14.7, "mean_absolute_difference_in_changes_between_members_as_percent_of_their_mean_size": 8.9}, "RPBE against r²SCAN": {"on_each_member's_sign": {"agree": 5, "disagree": 0}, "on_each_pair's_order": {"agree": 10, "disagree": 0}, "mean_difference": -0.034, "mean_absolute_difference_as_percent_of_the_mean_size": 3.6, "mean_absolute_difference_in_changes_between_members_as_percent_of_their_mean_size": 3.6}}}]}